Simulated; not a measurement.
{"formula": "RaCaMgP2", "space_group": "Cmc2_1", "property": "effective masses", "method": {"name": "r²SCAN+rVV10 without spin–orbit coupling or phonons, as the bare bands' conductivity masses, averaged over each edge's carriers at 300 K", "program": "The DFT code and BoltzTraP2 26.3.1", "known_error": "In our tests against HSE06 with spin–orbit coupling, r²SCAN's mean masses were 8% off for the electrons of 12 semiconductors and 13% off for the holes of nine, which were mostly too light."}, "notes": ["A carrier's mass is the harmonic mean over directions.", "The distance to the next band is the least at one k-point, among the states within 0.1 eV of the edge.", "Coordinates of k are in the reciprocal axes of the conventional cell.", "The remaining notes are on the crystal's structure and ground state.", "Nearly all the compounds of Ra from which the hull is built are copies of like elements' compounds, so a missing competing phase is likelier than usual."], "caution": "The crystal's structure or ground state is in some doubt; see the notes after the results.", "structure": {"cell": {"a": 4.375, "b": 17.716, "c": 6.992}, "sites": [["Ra", "4a", 0, 0.1982, 0], ["Ca", "4a", 0, 0.0252, 0.2863], ["Mg", "4a", 0, 0.4096, 0.1201], ["P", "4a", 0, 0.1576, 0.5283], ["P", "4a", 0, 0.4485, 0.4936]], "relaxed_in": "r²SCAN+rVV10", "starting_structure": "a guess, made by putting other elements into another crystal's structure, with its cell estimated from like compounds, by learned potentials and a fit to DFT's volumes"}, "values": {"electron_mass_mₑ": 0.39, "electron_masses_by_direction_mₑ": {"along a": 0.2, "along c": 0.67, "along b": 0.92}, "electron_density_of_states_mass_mₑ": 0.48, "effective_density_of_conduction_states_at_300_K_per_cm3": 8.2e+18, "conduction_bottom_at": "zone-boundary point k = (0, 1, 0)", "distance_to_the_next_conduction_band_eV": 1.23, "hole_mass_mₑ": 0.58, "hole_masses_by_direction_mₑ": {"along c": 0.25, "along a": 1.5, "along b": 2.1}, "hole_density_of_states_mass_mₑ": 0.83, "effective_density_of_valence_states_at_300_K_per_cm3": 1.9e+19, "valence_top_at": "Γ", "distance_to_the_next_valence_band_eV": 0.23}, "ground_state": {"method": "r²SCAN+rVV10", "program": "dft", "energy_above_hull_meV_per_atom": 0, "magnetic_order": "none"}, "notes_on_the_results": {"notes": ["The remaining notes are on the crystal's structure and ground state.", "At its size, the gap in r²SCAN+rVV10 is typically 20 to 40% too narrow, by our tests, and can be under half the real one."]}, "run_times": {"this_property": ["r²SCAN+rVV10 single point with band energies (10 atoms, 36 k-points, bands at 42 k-points): 50 s on 4 vCPUs (Intel Xeon).", "r²SCAN+rVV10 single point with band energies, 5 runs (10 atoms, 36 k-points): from 36 s (bands at 140 k-points) to 57 s (bands at 249 k-points) on 16 vCPUs (Intel Xeon), summing to 3.7 min.", "BoltzTraP2, band interpolation and Boltzmann transport (10 atoms, 4 bands, 652 irreducible k-points): 14 s on 4 vCPUs (AMD EPYC).", "Together these used 63 vCPU-minutes."]}}